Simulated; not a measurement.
{"property": "nucleation of a metal on a surface: a small cluster, flat against heaped", "metal": "Pt", "atoms": 6, "substrate": "bare tetragonal W₂N(001), of the β-Mo₂N type", "series": ["Pt clusters on bare tetragonal W₂N(001), of the β-Mo₂N type, by the number of atoms", "Clusters of 6 atoms on bare tetragonal W₂N(001), of the β-Mo₂N type, by the metal", "Clusters of 6 Pt atoms, by the substrate"], "slab": "The slab was cut from the bulk crystal, with 4 atomic layers. The lowest 2 are held at the bulk's places. Its cell has 96 atoms. This ordered crystal is a model of the cubic phase, whose N atoms are disordered. So a structure in which the slab's atoms have moved far can count some of that gain as binding.", "method": "Plane-wave PAW DFT, with a dipole correction, a 3×3 k-mesh and 0.15 eV of Gaussian smearing, from which the energies are extrapolated to none. PBEsol (cutoff 510 eV) chose the structures. r²SCAN+rVV10 (570 eV) and RPBE (510 eV) relaxed those again wherever they give a value, with no wider search. All are on r²SCAN+rVV10's lattice. In the DFT code each final energy had a search for lower electronic states with collinear spins, which doesn't try every magnetic order. There is no spin–orbit, zero-point or thermal term, and no vibrations were calculated. The free atom is in each method's lowest state, which needn't be the real atom's.", "search": "The learned potentials PET-MAD-S v1.6.0 and PET-OMat-S v1.0.0 (with D3) and a third one relaxed 490 random, grown and altered starts, and any that split or came within 4.3 Å of its periodic image was dropped. PBEsol at 450 eV on a 2×2 k-mesh shifted off Γ began to relax 24 of their low structures, and went on with 7, of which 4 had the full settings. A potential also chose some of the relaxations' steps, but every structure here ends on DFT's own forces (at most 0.06 eV/Å, or 0.08 in the other relaxed methods).", "definitions": "A cluster is heaped if an atom sits on top of others, or stands over 1.2 Å above one and clearly further from the slab, so an upright one counts. Any other is called flat, and can be tilted, puckered or even three-dimensional. Either may be a saddle. One under which a bond of the slab has parted counts apart, as reacted. Reactions, alloying and defects weren't searched for. But for their difference, the energies are of the lower of flat and heaped, and a positive binding is a gain.", "known_errors": "This method missed our own marks against measurements. In r²SCAN+rVV10, dimers' binding on metals had a median error of 47% (0.09 eV; always guessing the measured median gives 34%), too strong in 6 of 14, with the right sign in 10 of 11 changes over 0.1 eV. Lone atoms' binding, nearly all on metals, had a median error of 26% (0.53 eV; always guessing the measured median gives 15%), too strong in 21 of 26, with the right sign in 48 of 62 changes over 0.1 eV. Whether the flat cluster of six is the lower gave the observed wetting in 50 of 59 pairs, and wrongly said 'wets' in 9 and 'does not wet' in 0, while guessing that metals alone are wetted gets 50. No nitride, silica or passivated face was among these. A search of twice the effort from another seed, on 25 random pairs of this sort, ended over 0.1 eV lower for 8 of 129 structures and as much higher for 1 (by at most 1.2 eV, or 11% of that one's binding against free atoms). It found 6 forms that the first hadn't, and missed 3. With a denser mesh (and a metal one layer thicker) or a wider sheet, the binding per atom of 12 clusters of four against free atoms moved by at most 0.09 eV (2%). Heaped less flat moved by at most 0.11 eV (10% of its mean size), but for one case whose new search missed the lowest heap, by 2.0 eV.", "doubts": ["Some of these results are doubtful; see the notes after them."], "energies_eV": {"heaped less flat, for the whole cluster (positive if flat is lower)": {"PBEsol": 2.33}, "binding per atom, against lone adatoms": {"PBEsol": -0.06, "r²SCAN+rVV10": 0.02, "RPBE": -0.14}, "binding of the last atom, against a lone adatom": {"PBEsol": -0.01, "r²SCAN+rVV10": 0.25, "RPBE": -0.01}, "energy per atom over the bulk metal": {"PBEsol": -0.37, "r²SCAN+rVV10": -0.5, "RPBE": -0.58}, "binding per atom, against free atoms": {"PBEsol": 6.78, "r²SCAN+rVV10": 6.61, "RPBE": 5.41}, "binding against two clusters, of 4 and 2 atoms": {"PBEsol": 1.72, "r²SCAN+rVV10": 2.08}, "binding against two clusters, of 3 and 3 atoms": {"PBEsol": 1.35, "r²SCAN+rVV10": 1.78, "RPBE": 1.28}}, "agreement_on_the_sign": {"binding per atom, against lone adatoms": "too close to tell, as a value is within 0.04 eV of zero"}, "changes_of_form": ["In r²SCAN+rVV10 the heaped cluster became flat.", "In RPBE the heaped cluster reacted with the surface."], "reacted_over_the_lowest_intact_in_PBEsol_eV": -0.07, "structures_in_PBEsol": {"surface_cell_ang": [[12.1, 0.0], [0.0, 12.1]], "flat": {"shape": "planar", "raised_atoms": 0, "distances_between_neighbours_ang": [2.56, 2.56, 2.65, 2.91, 2.92, 2.94, 2.94], "each_atom's_nearest_in_the_slab_ang": ["W 2.52, W 2.60", "W 2.63, W 2.67, N 2.72", "W 2.57, W 2.60, W 2.82", "W 2.52, W 2.60", "W 2.57, W 2.60, W 2.82", "W 2.63, W 2.67, N 2.72"], "heights_over_the_clean_slab's_highest_atom_but_H_ang": [1.76, 1.84, 1.47, 1.76, 1.47, 1.84], "largest_move_of_a_slab_atom_but_H_ang": 0.53, "bader_charge_e": -3.15, "atoms'_Hirshfeld_moments_muB": [0.0, 0.0, 0.0, 0.0, 0.0, 0.0], "moment_of_the_cell_muB": 0.0, "work_function_eV": 4.57, "binding_within_the_cluster_lifted_off_and_frozen_eV": 15.23, "binding_of_that_frozen_cluster_to_the_slab_eV": 25.47, "distance_to_its_periodic_image_ang": 4.3, "atoms_from_its_middle_ang": ["Pt 0.04 3.88 0.07", "Pt 0.01 1.32 0.15", "Pt -2.59 0.05 -0.22", "Pt -0.04 -3.89 0.07", "Pt 2.58 -0.04 -0.22", "Pt -0.01 -1.33 0.15"], "nearest_slab_atoms_ang": ["W 1.50 -4.32 -1.88", "W -1.50 4.33 -1.88", "W -1.63 -1.66 -1.89", "W 1.63 1.66 -1.89", "W -1.46 1.48 -2.07", "W 1.46 -1.48 -2.07", "W 1.43 4.52 -2.04", "W -1.43 -4.52 -2.04", "N 0.00 0.00 -2.22", "W 4.38 -1.43 -1.90", "W -4.38 1.43 -1.91", "W -4.48 -1.43 -1.99", "W 4.48 1.43 -1.99", "N 0.00 -6.05 -2.01", "N -3.10 3.05 -1.67", "N 3.10 -3.04 -1.67"]}, "heaped": {"shape": "three-dimensional", "raised_atoms": 1, "distances_between_neighbours_ang": [2.58, 2.59, 2.61, 2.7, 2.7, 2.81, 2.97, 2.98], "each_atom's_nearest_in_the_slab_ang": ["W 2.62, W 2.70, W 2.72, W 2.75", "N 2.30, W 2.60", "N 1.98", "W 2.67, W 2.69, W 2.71, W 2.85", "W 3.29", "W 2.60, W 2.64, W 2.78, W 2.86"], "heights_over_the_clean_slab's_highest_atom_but_H_ang": [1.5, 1.71, 1.51, 1.47, 3.06, 1.45], "largest_move_of_a_slab_atom_but_H_ang": 0.84, "bader_charge_e": -2.84, "atoms'_Hirshfeld_moments_muB": [0.0, 0.0, 0.0, 0.0, 0.0, 0.0], "moment_of_the_cell_muB": 0.0, "work_function_eV": 4.66, "binding_within_the_cluster_lifted_off_and_frozen_eV": 16.91, "binding_of_that_frozen_cluster_to_the_slab_eV": 21.45, "distance_to_its_periodic_image_ang": 6.5, "atoms_from_its_middle_ang": ["Pt 1.82 0.84 -0.28", "Pt -1.70 0.47 -0.07", "Pt 1.86 -1.87 -0.27", "Pt -1.09 -2.27 -0.31", "Pt 0.25 -0.55 1.28", "Pt -1.15 3.38 -0.33"], "nearest_slab_atoms_ang": ["N 1.87 -3.20 -1.73", "N -1.09 0.82 -2.26", "W -2.74 -0.98 -1.96", "W 0.55 2.35 -2.01", "W 3.40 -0.58 -1.95", "W -2.65 2.14 -2.11", "W 0.25 -0.62 -2.01", "W 0.08 -4.02 -1.99", "W 3.35 2.17 -2.10", "W -2.64 5.02 -2.02", "W -2.67 -3.84 -2.09", "W 0.28 5.14 -2.08", "W 3.55 -4.00 -2.12", "N 1.99 3.84 -1.78"]}, "reacted": {"shape": "planar", "distances_between_neighbours_ang": [2.65, 2.69, 2.82, 2.84, 2.91, 2.96], "each_atom's_nearest_in_the_slab_ang": ["W 2.57, W 2.63, W 2.77, W 2.88", "N 2.51, W 2.71", "N 2.02", "W 2.64, W 2.68, W 2.71, W 2.74", "W 2.57, W 2.60, W 2.84", "W 2.61, W 2.66, W 2.80, W 2.82"], "heights_over_the_clean_slab's_highest_atom_but_H_ang": [1.45, 1.91, 1.17, 1.43, 1.47, 1.42], "slab_bonds_parted": {"N–W": 3}, "largest_move_of_a_slab_atom_but_H_ang": 2.01, "bader_charge_e": -3.42, "atoms'_Hirshfeld_moments_muB": [0.0, 0.0, 0.0, 0.0, 0.0, 0.0], "moment_of_the_cell_muB": 0.0, "work_function_eV": 4.81, "distance_to_its_periodic_image_ang": 6.5, "atoms_from_its_middle_ang": ["Pt -3.18 0.69 -0.02", "Pt -0.41 0.28 0.44", "Pt 2.22 -2.36 -0.30", "Pt -0.42 -2.37 -0.05", "Pt -0.55 3.21 0.00", "Pt 2.35 0.54 -0.05"], "nearest_slab_atoms_ang": ["N 4.23 -2.41 -0.39", "N -0.57 0.76 -2.03", "W 0.83 -4.03 -1.67", "W 1.13 2.25 -1.69", "W -2.06 -0.95 -1.64", "W -2.03 2.17 -1.87", "W 0.82 -0.69 -1.78", "W -1.96 -3.84 -1.77", "W -4.88 2.09 -1.71", "W 4.20 -0.87 -1.61", "W 3.98 2.09 -1.77", "W 4.18 -3.83 -1.71", "W -1.94 5.01 -1.71", "W -4.94 -0.77 -1.77", "W 0.93 5.10 -1.77", "W 2.62 -2.42 -3.64", "N -3.60 3.73 -1.48"]}}, "lone_adatom": {"binding_against_the_free_atom_eV": {"PBEsol": 6.84, "r²SCAN+rVV10": 6.59, "RPBE": 5.54}, "in_PBEsol": {"each_atom's_nearest_in_the_slab_ang": ["W 2.67, W 2.67, W 2.74, W 2.75"], "heights_over_the_clean_slab's_highest_atom_but_H_ang": [1.45], "largest_move_of_a_slab_atom_but_H_ang": 0.07, "bader_charge_e": -0.78, "atoms'_Hirshfeld_moments_muB": [0.0], "moment_of_the_cell_muB": 0.0, "work_function_eV": 4.15}}, "free_atom's_unpaired_electrons": {"PBEsol": 2.0, "r²SCAN+rVV10": 2.0, "RPBE": 2.0}, "bulk_metal_cohesive_energy_eV": {"PBEsol": 6.41, "r²SCAN+rVV10": 6.11, "RPBE": 4.83}, "clean_slab_in_PBEsol": {"work_function_eV": 4.0}, "other_runs": "Those of the lone adatom, the clean slab and the other references are in this pair's record of two atoms, and each smaller cluster's in its own.", "notes_on_the_results": {"doubts": ["With 2, 3, 4, 5 and 6 Pt a reacted structure lies lower in PBEsol, so the intact ones that the energies use are only metastable.", "The program questioned the state or energy of the flat cluster of 5 in r²SCAN+rVV10 (unconfirmed_state), the flat cluster in r²SCAN+rVV10 (unconfirmed_state) and the free atom in PBEsol (fractionally_occupied_shell).", "The clean slab is magnetic in r²SCAN+rVV10, which may be an artefact, and the energies there include whatever of that magnetism the metal quenches."]}, "run_times": ["relaxations with a learned potential, and not DFT, 5 runs (102 atoms): 1 to 39 s each on one shared H100.", "search for a cluster's structures on the learned potential PET-MAD-S v1.6.0 (102 atoms): 888 s on 8 vCPUs (AMD EPYC).", "search for a cluster's structures on the learned potential PET-OMat-S v1.0.0 (102 atoms): 577 s on 8 vCPUs (AMD EPYC).", "PBEsol points of a first look at a cluster, in the DFT code, 11 runs (102 atoms): 84 to 368 s each on 8 vCPUs (AMD EPYC, AMD EPYC 9755, Intel Xeon).", "PBEsol points of a first look at a cluster (first steps chosen on PET-MAD-S v1.6.0, corrected to them), in the DFT code, 7 runs (102 atoms): 116 to 285 s each on 8 vCPUs (AMD EPYC, AMD EPYC 9755, Intel Xeon).", "PBEsol points of a first look at a cluster (first steps chosen on PET-OMat-S v1.0.0, corrected to them), in the DFT code, 6 runs (102 atoms): 151 to 242 s each on 8 vCPUs (AMD EPYC, AMD EPYC 9755, Intel Xeon).", "PBEsol points that relax a cluster (first steps chosen on PET-MAD-S v1.6.0, corrected to them), in the DFT code, 3 runs (102 atoms): 140 to 357 s each on 8 vCPUs (AMD EPYC, Intel Xeon).", "PBEsol points that relax a cluster, in the DFT code, 2 runs (102 atoms): 239 to 430 s each on 8 vCPUs (AMD EPYC).", "PBEsol points that relax a cluster (first steps chosen on PET-OMat-S v1.0.0, corrected to them), in the DFT code, 2 runs (102 atoms): 153 to 327 s each on 8 vCPUs (AMD EPYC, Intel Xeon).", "PBEsol points that relax a cluster, with the search for lower states (first steps chosen on PET-MAD-S v1.6.0, corrected to them), in the DFT code (102 atoms): 1,269 s on 32 vCPUs (Intel Xeon).", "PBEsol points that relax a cluster, with the search for lower states, in the DFT code (102 atoms): 1,767 s on 32 vCPUs (Intel Xeon).", "PBEsol points that relax a cluster, with the search for lower states (first steps chosen on PET-OMat-S v1.0.0, corrected to them), in the DFT code, 2 runs (102 atoms): 491 to 1,114 s each on 32 vCPUs (AMD EPYC, Intel Xeon).", "r²SCAN+rVV10 points that relax a cluster, with the search for lower states (first steps chosen on PET-MAD-S v1.6.0, corrected to them), in the DFT code (102 atoms): 6,493 s on 32 vCPUs (Intel Xeon).", "RPBE points that relax a cluster, with the search for lower states (first steps chosen on PET-MAD-S v1.6.0, corrected to them), in the DFT code (102 atoms): 472 s on 32 vCPUs (AMD EPYC).", "PBEsol single points of a cluster lifted off its slab, with the search for lower states, in the DFT code, 2 runs (6 atoms): 111 to 200 s each on 8 vCPUs (AMD EPYC 9755).", "r²SCAN+rVV10 points that relax a cluster, with the search for lower states, in the DFT code, 2 runs (102 atoms): 6,230 to 6,788 s each on 32 vCPUs (AMD EPYC, Intel Xeon).", "RPBE points that relax a cluster, with the search for lower states, in the DFT code, 2 runs (102 atoms): 1,636 to 2,129 s each on 32 vCPUs (Intel Xeon)."]}